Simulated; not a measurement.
{"formula": "AcCrPoO6", "space_group": "P-31c", "property": "altermagnetism and spin splitting", "method": {"name": "r²SCAN", "program": "dft", "known_error": "Its classing of a given order agreed with a second analysis for all 137 antiferromagnets in our tests, so it is as sure as the calculated order and structure."}, "notes": ["These values belong to the calculated collinear order, which may well not be the real one, and another order would have others.", "The values leave out spin–orbit coupling.", "The remaining notes are on the crystal's structure and ground state.", "Nearly all the compounds of Po from which the hull is built are copies of like elements' compounds, so a missing competing phase is likelier than usual.", "r²SCAN can choose the wrong magnetic order, or give one to a crystal that really has none."], "caution": "The crystal's structure or ground state is in some doubt; see the notes after the results.", "values": {"is_altermagnet": false, "largest_spin_moment_within_a_sphere_μB": 2.16}, "structure": {"cell": {"a": 5.327, "c": 10.792}, "sites": [["Cr", "2c", "1/3", "2/3", 0.25], ["Ac", "2b", 0, 0, 0], ["Po", "2d", "2/3", "1/3", 0.25], ["O", "12i", -0.0163, 0.3649, 0.6462]], "relaxed_in": "r²SCAN", "starting_structure": "a guess, made by putting other elements into another crystal's structure, with its cell estimated from like compounds, by learned potentials and a fit to DFT's volumes"}, "ground_state": {"method": "r²SCAN", "program": "dft", "energy_above_hull_meV_per_atom": 143, "magnetic_order": "antiferromagnetic"}, "notes_on_the_results": {"notes": ["In the calculated order, spins are opposed in 2/3 of the Cr–Cr pairs at 5.33 Å and in 2/3 at 6.21 Å. The real crystal's pattern can be another.", "It isn't an altermagnet, since a translation takes one spin's atoms to the other's, which makes the two spins' bands the same at every k-point. None of the orders that were searched is one.", "The remaining notes are on the crystal's structure and ground state.", "A non-collinear magnetic order, of which none was calculated, is likely to be lower.", "The ground state's band edges weren't searched for again with spin–orbit coupling, so its gap with that may be too wide.", "Without a U, the gap in r²SCAN of a compound with moments on an open d shell can be several times too narrow."]}}